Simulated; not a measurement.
{"material": "P-3m1 PdTe₂(0001) on R-3m Bi₂Te₃(0001)", "family": "metals on semiconductors and insulators", "design": {"substrate": "Bi2Te3", "film": "PdTe2", "fit": 1}, "method": "One abrupt interface between two stoichiometric slabs in vacuum, at 0 K, with the film strained to the substrate. Indices are on the axes of each space group's standard setting. Each crystal was relaxed beforehand in r²SCAN+rVV10 in VASP. The learned potential PET-MAD ranked its faces and endings, and with D3 chose the arrangement, and but for magnetic metals and some other magnets set the film's thinning and inner displacements and each slab's far face, which DFT holds as they are. r²SCAN+rVV10 in our DFT code (PAW, 480 eV, dipole correction) relaxed up to 6 Å on each side of the interface, and the same atoms of each slab alone, for up to three pairs of endings. The values are those of the pair with the highest work of separation less the cost of its two cuts, which is the potential's less what the bare slabs gain in DFT. Band edges are those of the unstrained bulk crystals in HSE06, plus any spin–orbit shift, lined up by the atoms' potentials in each slab's middle, and followed to the interface along any field there. The spin–orbit shifts of Bi₂Te₃ are HSE06's own, on that build. They're how far the whole zone's edges move, against the mean potential, when the coupling is turned on.", "check_against_measurements": {"summary": "The barriers were compared with published measurements on 249 pairs, whatever face was measured and with a pair's two barriers related by its measured gap, and were 0.45 eV off for electrons and 0.53 for holes (root mean square), with the largest misses on wide gaps. Their differences between two substrates under one metal beat predicting none, though for electrons only narrowly without the gaps of over 5 eV, but those between two metals on one substrate didn't: they were 0.44 eV off against 0.38, though 70% of those measured at 0.2 eV or more had the right sign. The works were compared with those of 62 pairs, mostly from liquid drops on ceramics or glass and then raised by 28% (the median by which the solid metals' calculated surface energies exceed their liquids' measured surface tensions), and were 0.76 J/m² too high on average, most of all on nitrides, SiC and diamond, and their differences were worse than predicting none (1.04 against 0.54 J/m²). The dipole is unchecked. Where two metals' barriers were calculated to differ by 0.65 eV or more, the measured difference was typically a third of that, so a ranking of metals is the calculation's, and may not hold in real contacts. The 25 electron barriers that were calculated at 0.6 eV or less, with 1.5 eV or more for holes, were 0.5 eV too low on average. About a fifth of the library was added after this comparison: most of its magnets, ordered alloys and semimetals, every crystal of over 24 atoms, and those with Pr, Nd or a noble gas. Eleven electron barriers with those metals, seven of them Cr's, were then 0.77 eV off, or 0.43 without Cr on BN, which was 2.2 eV too low. Three more were stopped unfinished.", "properties": {"electron barrier": {"bar": "missed, with an error in a change of substrate of 0.63 eV, against a bar of 0.40 and 1.31 for predicting no change", "least_change_taken_as_resolved": "0.65 eV"}, "hole barrier": {"bar": "missed, with an error in a change of substrate of 0.80 eV, against a bar of 0.40 and 1.71 for predicting no change", "least_change_taken_as_resolved": "0.8 eV"}}, "failed": {"a barrier's change between two metals on one substrate": "an error of 0.44 eV, against a bar of 0.40 and 0.38 for predicting no change", "work of separation": "an error in a change of 1.04 J/m², against a bar of 0.45 and 0.54 for predicting no change"}}, "known_limit": "Against measurements of liquid metals on crystals with a gap, this method's works of separation did worse than predicting no change. They are those of ideal, clean faces, and can be many times the measured ones, above all on diamond, SiC and nitrides. Our DFT code often warns that a k-mesh, which is shifted off Γ, lacks the crystal's symmetry. For 107 bulk crystals with that warning, the HSE06 gaps were within 0.1 eV of VASP's. Its effect on the slabs is untested.", "warnings": ["Nothing tests how far the two crystals would react in time, or whether this interface could be grown. Other faces, endings or oxygen contents can give very different values."], "caution": "Some of these results are doubtful; see the notes after them.", "substrate": {"formula": "Bi2Te3", "space_group": "R-3m", "lattice_lengths_A": [4.393, 4.393, 31.582], "face": "(0001)", "cells_in_the_ending": 1, "outer_planes_before_relaxing": "Te, Bi at 1.7 Å", "on_the_relaxed_bare_face": "each element's outermost atom lies at a depth of 0.0 Å for Te and 1.7 Å for Bi", "hse06_gap_eV": 0.08, "r2scan_rvv10_gap_without_spin_orbit_coupling_eV": 0.72, "spin_orbit_coupling_included": true, "bare_ionisation_energy_eV": 5.3, "bare_electron_affinity_eV": 5.21}, "film": {"formula": "PdTe2", "space_group": "P-3m1", "lattice_lengths_A": [4.056, 4.056, 5.169], "face": "(0001)", "cells_in_the_ending": 1, "outer_planes_before_relaxing": "Te, Pd at 1.4 Å, Te at 2.7 Å", "on_the_relaxed_bare_face": "each element's outermost atom lies at a depth of 0.0 Å for Te and 1.5 Å for Pd", "note": "The lattice lengths are the unstrained crystal's, and the bare levels the strained film's.", "bare_work_function_eV": 4.88}, "fit": "9 cells of PdTe₂(0001) on 7 of Bi₂Te₃(0001), with [1-210] along [41-50], in 117.0 Å² and 186 atoms; the film is strained by −4.5% and −4.5% in the plane and +6.2% along its normal", "values": {"electron_barrier_eV": null, "hole_barrier_eV": null, "work_of_separation_J_per_m2": 0.28, "shortest_distance_across_A": 3.56, "interface_dipole_eV": null}, "standard_errors": {"electron_barrier_eV": null, "hole_barrier_eV": null, "interface_dipole_eV": null}, "definitions": {"electron_barrier_eV": "The substrate's conduction edge less the Fermi level.", "hole_barrier_eV": "The Fermi level less the substrate's valence edge.", "work_of_separation_J_per_m2": "The energy to part the interface into two relaxed slabs, with the film still strained.", "shortest_distance_across_A": "The shortest distance between an atom of the substrate and one of the film.", "interface_dipole_eV": "How far joining raises the film's levels against the substrate's, from where a common vacuum level puts them.", "standard_errors": "Rough allowances for tied endings, a field in a slab, charge in r²SCAN's bands or a semimetal's gap on the k-mesh. They aren't statistical, and leave out the method's own error."}, "search": ["the learned potential PET-MAD, with D3's dispersion, relaxed 32 placings, and has a work of separation of 0.27 J/m² for this one", "Bi₂Te₃ ends, before relaxing and in one cell of its face, in Te, Bi at 1.7 Å", "PdTe₂ ends, before relaxing and in one cell of its face, in Te, Pd at 1.4 Å, Te at 2.7 Å"], "other_endings": [], "bonding": "shortest distance across 3.56 Å (Te–Te, the film's atom first); contacts within 1.17 times their covalent radii and 0.7 Å of both atoms' shortest: none", "structure": {"cell_A": [[-2.197, 11.414, 0.0], [-8.786, -7.609, 0.0], [0.0, 0.0, 60.48]], "symbols": "Te Bi Te Bi Te Te Bi Te Bi Te Te Bi Te Bi Te Te Bi Te Bi Te Te Bi Te Bi Te Te Bi Te Bi Te Te Bi Te Bi Te Te Bi Te Bi Te Te Bi Te Bi Te Te Bi Te Bi Te Te Bi Te Bi Te Te Bi Te Bi Te Te Bi Te Bi Te Te Bi Te Bi Te Te Bi Te Bi Te Te Bi Te Bi Te Te Bi Te Bi Te Te Bi Te Bi Te Te Bi Te Bi Te Te Bi Te Bi Te Te Bi Te Bi Te Te Pd Te Te Pd Te Te Pd Te Te Pd Te Te Pd Te Te Pd Te Te Pd Te Te Pd Te Te Pd Te Te Pd Te Te Pd Te Te Pd Te Te Pd Te Te Pd Te Te Pd Te Te Pd Te Te Pd Te Te Pd Te Te Pd Te Te Pd Te Te Pd Te Te Pd Te Te Pd Te Te Pd Te Te Pd Te Te Pd Te Te Pd Te", "substrate_atoms": 105, "positions_from_the_learned_potential_A": [[-6.58, -3.8, 7.3], [-4.39, -2.53, 9.01], [-6.59, -1.26, 11.07], [-6.59, -3.8, 13.11], [-4.39, -2.54, 14.83], [-6.59, -1.27, 17.84], [-4.39, -0.0, 19.56], [-4.39, -2.54, 21.6], [-6.59, -1.27, 23.64], [-4.39, -0.0, 25.36], [-4.39, -2.54, 28.37], [-6.59, -1.27, 30.09], [-6.59, -3.82, 32.14], [-4.38, -2.55, 34.16], [-6.54, -1.29, 35.87], [-8.78, 0.0, 7.3], [-6.58, 1.27, 9.01], [-8.78, 2.54, 11.07], [-8.79, 0.0, 13.11], [-6.59, 1.27, 14.83], [-8.79, 2.54, 17.84], [-6.59, 3.8, 19.56], [-6.59, 1.27, 21.6], [-8.79, 2.54, 23.64], [-6.59, 3.8, 25.36], [-6.59, 1.27, 28.37], [-8.79, 2.54, 30.09], [-8.78, -0.01, 32.15], [-6.6, 1.27, 34.16], [-8.84, 2.51, 35.87], [-4.39, 0.0, 7.3], [-2.19, 1.27, 9.01], [-4.39, 2.54, 11.07], [-4.39, 0.0, 13.11], [-2.2, 1.27, 14.83], [-4.39, 2.54, 17.84], [-2.2, 3.8, 19.56], [-2.2, 1.27, 21.6], [-4.39, 2.54, 23.64], [-2.2, 3.8, 25.36], [-2.2, 1.27, 28.37], [-4.39, 2.54, 30.09], [-4.39, 0.01, 32.15], [-2.19, 1.27, 34.2], [-4.4, 2.59, 35.88], [-6.58, 3.81, 7.3], [-4.39, 5.08, 9.01], [-6.59, 6.34, 11.07], [-6.59, 3.8, 13.11], [-4.39, 5.07, 14.83], [-6.59, 6.34, 17.84], [-4.39, 7.61, 19.56], [-4.39, 5.07, 21.6], [-6.59, 6.34, 23.64], [-4.39, 7.61, 25.36], [-4.39, 5.07, 28.37], [-6.59, 6.34, 30.09], [-6.6, 3.8, 32.14], [-4.41, 5.09, 34.16], [-6.59, 6.35, 35.9], [-10.98, 3.81, 7.3], [-8.78, 5.08, 9.01], [-8.78, -5.07, 11.07], [-8.79, -7.61, 13.11], [-8.79, 5.07, 14.83], [-8.79, -5.07, 17.84], [-6.59, -3.8, 19.56], [-8.79, 5.07, 21.6], [-8.79, -5.07, 23.64], [-6.59, -3.8, 25.36], [-8.79, 5.07, 28.37], [-8.79, -5.07, 30.09], [-0.01, 0.01, 32.15], [-8.81, 5.07, 34.19], [-8.78, -5.08, 35.93], [-2.19, 3.81, 7.3], [-8.78, -2.53, 9.01], [-2.19, 6.34, 11.07], [-2.2, 3.8, 13.11], [-8.79, -2.54, 14.83], [-2.2, 6.34, 17.84], [-8.79, -0.0, 19.56], [-8.79, -2.54, 21.6], [-2.2, 6.34, 23.64], [-8.79, -0.0, 25.36], [-8.79, -2.54, 28.37], [-2.2, 6.34, 30.09], [-2.19, 3.81, 32.14], [-8.79, -2.56, 34.19], [-2.21, 6.32, 35.9], [-4.39, 7.61, 7.3], [-2.19, 8.88, 9.01], [-2.19, -1.26, 11.07], [-4.39, 7.61, 13.11], [-2.2, 8.88, 14.83], [-2.2, -1.27, 17.84], [-0.0, -0.0, 19.56], [-2.2, 8.88, 21.6], [-2.2, -1.27, 23.64], [-0.0, -0.0, 25.36], [-2.2, 8.88, 28.37], [-2.2, -1.27, 30.09], [-4.4, 7.61, 32.1], [-2.22, 8.85, 34.16], [-2.19, -1.27, 35.9], [-9.47, 4.52, 53.18], [-10.21, 2.41, 51.69], [-0.69, 0.29, 50.23], [-9.47, 4.52, 47.68], [-10.21, 2.41, 46.2], [-0.69, 0.29, 44.72], [-9.46, 4.55, 42.15], [-10.19, 2.43, 40.71], [-0.67, 0.29, 39.19], [-2.15, 1.99, 53.18], [-2.88, -0.13, 51.69], [-4.35, 1.56, 50.23], [-2.15, 1.99, 47.68], [-2.88, -0.13, 46.2], [-4.35, 1.56, 44.72], [-2.14, 1.96, 42.15], [-2.86, -0.17, 40.7], [-4.35, 1.5, 39.26], [-5.81, 3.25, 53.18], [-6.55, 1.14, 51.69], [-8.01, 2.83, 50.23], [-5.81, 3.25, 47.68], [-6.54, 1.14, 46.2], [-8.01, 2.83, 44.72], [-5.81, 3.28, 42.18], [-6.54, 1.14, 40.77], [-7.95, 2.85, 39.27], [-8.01, -3.09, 53.18], [-8.74, -5.2, 51.69], [-1.42, 4.1, 50.23], [-8.01, -3.09, 47.68], [-8.74, -5.2, 46.2], [-1.42, 4.1, 44.72], [-8.04, -3.08, 42.16], [-8.75, -5.2, 40.67], [-1.44, 4.1, 39.2], [-2.88, 5.79, 53.18], [-3.62, 3.68, 51.69], [-5.08, 5.37, 50.23], [-2.88, 5.79, 47.68], [-3.62, 3.68, 46.2], [-5.08, 5.37, 44.72], [-2.92, 5.77, 42.16], [-3.62, 3.65, 40.7], [-5.05, 5.35, 39.2], [-6.54, 7.06, 53.18], [-7.28, 4.94, 51.69], [-6.55, -4.78, 50.23], [-6.54, 7.06, 47.68], [-7.28, 4.94, 46.2], [-6.54, -4.78, 44.72], [-6.54, 7.09, 42.16], [-7.25, 4.98, 40.7], [-6.55, -4.77, 39.2], [-8.74, 0.72, 53.18], [-9.47, -1.4, 51.69], [-2.15, 7.9, 50.23], [-8.74, 0.72, 47.68], [-9.47, -1.4, 46.2], [-2.15, 7.9, 44.72], [-8.76, 0.71, 42.19], [-9.52, -1.39, 40.71], [-2.15, 7.95, 39.21], [-3.62, 9.59, 53.18], [-4.35, 7.48, 51.69], [-3.62, -2.24, 50.23], [-3.62, 9.6, 47.68], [-4.35, 7.48, 46.2], [-3.61, -2.24, 44.72], [-3.59, 9.57, 42.16], [-4.35, 7.48, 40.68], [-3.65, -2.26, 39.21], [-5.08, -0.55, 53.18], [-5.81, -2.67, 51.69], [-7.28, -0.98, 50.23], [-5.08, -0.55, 47.68], [-5.81, -2.66, 46.2], [-7.28, -0.97, 44.72], [-5.06, -0.57, 42.18], [-5.83, -2.66, 40.71], [-7.33, -0.94, 39.28]], "relaxed_positions_A": [[-6.58, -3.8, 7.3], [-4.39, -2.53, 9.01], [-6.59, -1.26, 11.07], [-6.59, -3.8, 13.11], [-4.39, -2.54, 14.83], [-6.59, -1.27, 17.84], [-4.39, 0.0, 19.56], [-4.39, -2.54, 21.6], [-6.59, -1.27, 23.64], [-4.39, 0.0, 25.36], [-4.39, -2.54, 28.37], [-6.59, -1.27, 30.09], [-6.59, -3.81, 32.12], [-4.38, -2.55, 34.15], [-6.54, -1.29, 35.84], [-8.78, 0.0, 7.3], [-6.58, 1.27, 9.01], [-8.78, 2.54, 11.07], [-8.79, 0.0, 13.11], [-6.59, 1.27, 14.83], [-8.79, 2.54, 17.84], [-6.59, 3.8, 19.56], [-6.59, 1.27, 21.6], [-8.79, 2.54, 23.64], [-6.59, 3.8, 25.36], [-6.59, 1.27, 28.37], [-8.79, 2.54, 30.09], [-8.78, -0.01, 32.13], [-6.59, 1.27, 34.14], [-8.83, 2.51, 35.85], [-4.39, 0.0, 7.3], [-2.19, 1.27, 9.01], [-4.39, 2.54, 11.07], [-4.39, 0.0, 13.11], [-2.2, 1.27, 14.83], [-4.39, 2.54, 17.84], [-2.2, 3.8, 19.56], [-2.2, 1.27, 21.6], [-4.39, 2.54, 23.64], [-2.2, 3.8, 25.36], [-2.2, 1.27, 28.37], [-4.39, 2.54, 30.09], [-4.39, 0.0, 32.13], [-2.19, 1.27, 34.18], [-4.4, 2.58, 35.86], [-6.58, 3.81, 7.3], [-4.39, 5.08, 9.01], [-6.59, 6.34, 11.07], [-6.59, 3.8, 13.11], [-4.39, 5.07, 14.83], [-6.59, 6.34, 17.84], [-4.39, 7.61, 19.56], [-4.39, 5.07, 21.6], [-6.59, 6.34, 23.64], [-4.39, 7.61, 25.36], [-4.39, 5.07, 28.37], [-6.59, 6.34, 30.09], [-6.6, 3.8, 32.12], [-4.4, 5.09, 34.15], [-6.59, 6.34, 35.89], [-10.98, 3.81, 7.3], [-8.78, 5.08, 9.01], [-8.78, -5.07, 11.07], [-8.79, -7.61, 13.11], [-8.79, 5.07, 14.83], [-8.79, -5.07, 17.84], [-6.59, -3.8, 19.56], [-8.79, 5.07, 21.6], [-8.79, -5.07, 23.64], [-6.59, -3.8, 25.36], [-8.79, 5.07, 28.37], [-8.79, -5.07, 30.09], [-0.01, 0.0, 32.13], [-8.8, 5.08, 34.17], [-8.78, -5.08, 35.91], [-2.19, 3.81, 7.3], [-8.78, -2.53, 9.01], [-2.19, 6.34, 11.07], [-2.2, 3.8, 13.11], [-8.79, -2.54, 14.83], [-2.2, 6.34, 17.84], [-8.79, 0.0, 19.56], [-8.79, -2.54, 21.6], [-2.2, 6.34, 23.64], [-8.79, 0.0, 25.36], [-8.79, -2.54, 28.37], [-2.2, 6.34, 30.09], [-2.19, 3.81, 32.12], [-8.79, -2.55, 34.17], [-2.2, 6.32, 35.88], [-4.39, 7.61, 7.3], [-2.19, 8.88, 9.01], [-2.19, -1.26, 11.07], [-4.39, 7.61, 13.11], [-2.2, 8.88, 14.83], [-2.2, -1.27, 17.84], [0.0, 0.0, 19.56], [-2.2, 8.88, 21.6], [-2.2, -1.27, 23.64], [0.0, 0.0, 25.36], [-2.2, 8.88, 28.37], [-2.2, -1.27, 30.09], [-4.39, 7.61, 32.08], [-2.22, 8.86, 34.15], [-2.19, -1.27, 35.89], [-9.45, 4.59, 53.18], [-10.18, 2.48, 51.69], [-0.67, 0.36, 50.23], [-9.45, 4.59, 47.68], [-10.18, 2.48, 46.2], [-0.66, 0.36, 44.72], [-9.46, 4.55, 42.17], [-10.18, 2.43, 40.74], [-0.67, 0.3, 39.22], [-2.13, 2.06, 53.18], [-2.86, -0.06, 51.69], [-4.33, 1.63, 50.23], [-2.13, 2.06, 47.68], [-2.86, -0.06, 46.2], [-4.32, 1.63, 44.72], [-2.15, 1.96, 42.17], [-2.87, -0.16, 40.73], [-4.35, 1.5, 39.28], [-5.79, 3.32, 53.18], [-6.52, 1.21, 51.69], [-7.99, 2.9, 50.23], [-5.79, 3.32, 47.68], [-6.52, 1.21, 46.2], [-7.99, 2.9, 44.72], [-5.81, 3.27, 42.19], [-6.54, 1.14, 40.79], [-7.95, 2.85, 39.29], [-7.99, -3.02, 53.18], [-8.72, -5.13, 51.69], [-1.4, 4.17, 50.23], [-7.99, -3.02, 47.68], [-8.72, -5.13, 46.2], [-1.4, 4.17, 44.72], [-8.04, -3.09, 42.17], [-8.75, -5.19, 40.72], [-1.43, 4.1, 39.22], [-2.86, 5.86, 53.18], [-3.59, 3.75, 51.69], [-5.06, 5.44, 50.23], [-2.86, 5.86, 47.68], [-3.59, 3.75, 46.2], [-5.06, 5.44, 44.72], [-2.92, 5.77, 42.18], [-3.62, 3.65, 40.73], [-5.05, 5.34, 39.23], [-6.52, 7.13, 53.18], [-7.26, 5.01, 51.69], [-6.52, -4.71, 50.23], [-6.52, 7.13, 47.68], [-7.25, 5.02, 46.2], [-6.52, -4.71, 44.72], [-6.54, 7.08, 42.17], [-7.26, 4.98, 40.73], [-6.56, -4.77, 39.22], [-8.72, 0.79, 53.18], [-9.45, -1.33, 51.69], [-2.13, 7.97, 50.23], [-8.72, 0.79, 47.68], [-9.45, -1.33, 46.2], [-2.13, 7.97, 44.72], [-8.76, 0.71, 42.2], [-9.52, -1.39, 40.75], [-2.14, 7.95, 39.24], [-3.59, 9.66, 53.18], [-4.33, 7.55, 51.69], [-3.59, -2.17, 50.23], [-3.59, 9.67, 47.68], [-4.33, 7.55, 46.2], [-3.59, -2.17, 44.72], [-3.59, 9.57, 42.17], [-4.35, 7.48, 40.71], [-3.66, -2.26, 39.23], [-5.06, -0.48, 53.18], [-5.79, -2.59, 51.69], [-7.26, -0.91, 50.23], [-5.06, -0.48, 47.68], [-5.79, -2.59, 46.2], [-7.25, -0.9, 44.72], [-5.07, -0.57, 42.19], [-5.84, -2.66, 40.73], [-7.33, -0.95, 39.29]], "largest_force_eV_per_A": 0.023}, "notes_on_the_results": {"warnings": ["Spin–orbit coupling may close or invert Bi₂Te₃'s gap, so its edges may be out by a few tenths of an eV.", "The comparison with measurements had no search of the whole zone, and took every spin–orbit shift from r²SCAN, so it doesn't test how the edges of Bi₂Te₃ are found here."], "why_null": "Values of electron_barrier_eV, hole_barrier_eV and interface_dipole_eV that aren't known to be sound are left out."}, "run_times": ["structure search with the learned potential PET-MAD and D3 (186 atoms): 206 s on 16 vCPUs (AMD EPYC).", "r²SCAN+rVV10 potentials and edges of a bulk crystal in our DFT code (5 atoms): 7 s on 16 vCPUs (AMD EPYC).", "HSE06 band edges of a bulk crystal in our DFT code (5 atoms): 10 s on 16 vCPUs (AMD EPYC).", "r²SCAN+rVV10 relaxation of a slab in our DFT code, 3 runs (81 to 186 atoms): 43 to 1,260 s each on 16 vCPUs (AMD EPYC, Intel Xeon).", "r²SCAN+rVV10 single point of a slab in our DFT code (186 atoms): 597 s on 60 vCPUs (AMD EPYC).", "r²SCAN+rVV10 single point of a slab in our DFT code, 2 runs (81 to 105 atoms): 176 to 332 s each on 16 vCPUs (AMD EPYC, Intel Xeon).", "HSE06 band edges of Bi₂Te₃, at listed points and over the zone, in our DFT code (5 atoms): 14 s on 16 vCPUs (AMD EPYC).", "HSE06 band edges of Bi₂Te₃ over the zone, without and with spin–orbit coupling, each started from r²SCAN, in our DFT code (5 atoms): 174 s on 16 vCPUs (Intel Xeon)."]}